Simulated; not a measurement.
{"formula": "Fr2CrVS4", "space_group": "Fddd", "property": "Bader charges", "method": {"name": "r²SCAN+rVV10, with Bader's analysis of the density", "program": "our DFT code", "known_error": "In our tests on over 100 crystals, our DFT code's and VASP's mean charges of an element differed by 0.01 e in the median, and by about 0.3 e at most, in perchlorates, where our DFT code's match a calculation with all the electrons."}, "notes": ["A Bader charge is not an oxidation state: in a salt it's usually smaller, and in an alloy it also counts how the atoms share the space.", "Our own script averages the atoms' charges, and gives any maximum of the density on a bond between two like atoms of a non-metal or metalloid to those atoms.", "The values leave out spin–orbit coupling.", "The remaining notes are on the crystal's structure and ground state.", "Nearly all the compounds of Fr from which the hull is built are copies of like elements' compounds, so a missing competing phase is likelier than usual.", "Without a U, the gap in r²SCAN+rVV10 of a compound with moments on an open d shell can be several times too narrow.", "r²SCAN+rVV10 can choose the wrong magnetic order, or give one to a crystal that really has none."], "caution": "The crystal's structure or ground state is in some doubt; see the notes after the results.", "values": {"mean_charges_e": {"Fr": 0.84, "Cr": 1.19, "V": 1.48, "S": -1.09}, "mean_basin_volumes_Å3": {"Fr": 42.6, "Cr": 12.4, "V": 10.7, "S": 34.4}}, "structure": {"origin_choice": 2, "cell": {"a": 5.73, "b": 13.954, "c": 24.658}, "sites": [["Fr", "16g", 0.125, 0.125, 0.2995], ["Cr", "8a", 0.125, 0.125, 0.125], ["V", "8b", 0.125, 0.125, 0.625], ["S", "32h", 0.1166, 0.2833, 0.8266]], "relaxed_in": "r²SCAN+rVV10", "starting_structure": "a guess, made by putting other elements into a known structure and scaling its cell"}, "ground_state": {"method": "r²SCAN+rVV10", "program": "our DFT code", "energy_above_hull_meV_per_atom": 67, "magnetic_order": "antiferromagnetic"}, "notes_on_the_results": {"notes": ["The remaining notes are on the crystal's structure and ground state.", "In its magnetic order, a distortion shifts atoms by up to 0.04 Å, which is averaged out in the structure that is given."]}, "run_times": {"this_property": ["Our DFT code, r²SCAN+rVV10 single point with Bader charges (32 atoms, 48 k-points, spin-polarised): 5.0 min on 16 vCPUs (Intel Xeon)."]}}